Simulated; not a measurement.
{"material": "C2/c Ta₂O₅(100) on P4₂/mnm Bi₂MgO₆(101)", "family": "junctions of semiconductors and insulators", "design": {"substrate": "Bi2MgO6", "film": "Ta2O5", "fit": 1}, "method": "One abrupt interface between two stoichiometric slabs in vacuum, at 0 K, with the film strained to the substrate. Indices are on the axes of each space group's standard setting. Each crystal was relaxed beforehand in r²SCAN+rVV10 in VASP. The learned potential PET-MAD ranked its faces and endings, and with D3 chose the arrangement, and but for magnetic metals and some other magnets set the film's thinning and inner displacements and each slab's far face, which DFT holds as they are. r²SCAN+rVV10 in our DFT code (PAW, 480 eV, dipole correction) relaxed up to 6 Å on each side of the interface, and the same atoms of each slab alone, for up to three pairs of endings. The values are those of the pair with the highest work of separation less the cost of its two cuts, which is the potential's less what the bare slabs gain in DFT. Band edges are those of the unstrained bulk crystals in HSE06, plus any spin–orbit shift from r²SCAN in VASP, lined up by the atoms' potentials in each slab's middle, and followed to the interface along any field there.", "check_against_measurements": {"summary": "The valence offsets were compared with published measurements on 103 pairs, whatever face was measured, and the conduction offsets on 40, many of them derived from measured gaps. They were 0.91 and 0.93 eV off (root mean square). Half of the valence offsets were within 0.38 eV, but 19 missed by over 1 eV, and the worst by 3.9 eV. Sorted afterwards, those with a face that is said to be made neutral by a partly filled plane, or with a warning of a field, did no better than predicting no change, and those with a gap of over 6 eV were about 1.2 eV off. The work and the dipole are unchecked. About a fifth of the library was added after this comparison: most of its magnets, ordered alloys and semimetals, every crystal of over 24 atoms, and those with Pr, Nd or a noble gas.", "properties": {"valence offset": {"bar": "missed, with a mean error in a change of 0.92 eV, against a bar of 0.35 and 1.76 for predicting no change", "least_change_taken_as_resolved": "0.95 eV"}, "conduction offset": {"bar": "missed, with a mean error in a change of 0.70 eV, against a bar of 0.35 and 1.42 for predicting no change", "least_change_taken_as_resolved": "0.95 eV"}}}, "known_limit": "Our DFT code often warns that a k-mesh, which is shifted off Γ, lacks the crystal's symmetry. For 107 bulk crystals with that warning, the HSE06 gaps were within 0.1 eV of VASP's. Its effect on the slabs is untested.", "warnings": ["Spin–orbit coupling may close or invert Bi₂MgO₆'s gap, which these edges don't allow for, so they may be out by a few tenths of an eV.", "This is the B form of Ta₂O₅, which is made under pressure, and not the form of usual films.", "Nothing tests how far the two crystals would react in time, or whether this interface could be grown. Other faces, endings or oxygen contents can give very different values."], "caution": "Some of these results are doubtful; see the notes after them.", "substrate": {"formula": "Bi2MgO6", "space_group": "P4_2/mnm", "lattice_lengths_A": [4.826, 4.826, 9.764], "face": "(101)", "cells_in_the_ending": 1, "outer_planes_before_relaxing": "Bi₂O₄, Mg₂O₄ at 1.5 Å, Bi₂O₄ at 3.0 Å", "on_the_relaxed_bare_face": "each element's outermost atom lies at a depth of 0.0 Å for O, 0.5 Å for Bi and 1.6 Å for Mg", "hse06_gap_eV": 1.07, "r2scan_rvv10_gap_without_spin_orbit_coupling_eV": 0.1, "spin_orbit_coupling_included": true, "bare_ionisation_energy_eV": 8.05, "bare_electron_affinity_eV": 6.98}, "film": {"formula": "Ta2O5", "space_group": "C2/c", "lattice_lengths_A": [12.798, 4.838, 5.511], "face": "(100)", "cells_in_the_ending": 1, "outer_planes_before_relaxing": "O₂, Ta₂ at 0.8 Å, O₂ at 1.2 Å, O₂ at 2.5 Å", "on_the_relaxed_bare_face": "each element's outermost atom lies at a depth of 0.0 Å for O and 0.8 Å for Ta", "note": "The lattice lengths are the unstrained crystal's, and the bare levels the strained film's.", "hse06_gap_eV": 4.69, "r2scan_rvv10_gap_without_spin_orbit_coupling_eV": 3.68, "spin_orbit_coupling_included": true, "bare_ionisation_energy_eV": 8.9, "bare_electron_affinity_eV": 4.21}, "fit": "2 cells of Ta₂O₅(100) on 1 of Bi₂MgO₆(101), with [010] along [010], in 52.6 Å² and 192 atoms; the film is strained by −0.2% and −1.2% in the plane and +0.3% along its normal", "values": {"valence_offset_eV": 0.2, "conduction_offset_eV": 3.82, "work_of_separation_J_per_m2": 1.61, "shortest_distance_across_A": 2.09, "interface_dipole_eV": 1.05, "alignment": "staggered (type II), with the lower conduction edge in Bi₂MgO₆ and the higher valence edge in Ta₂O₅"}, "standard_errors": {"valence_offset_eV": 0.05, "conduction_offset_eV": 0.05, "interface_dipole_eV": 0.05}, "definitions": {"valence_offset_eV": "The film's valence edge less the substrate's.", "conduction_offset_eV": "The film's conduction edge less the substrate's.", "work_of_separation_J_per_m2": "The energy to part the interface into two relaxed slabs, with the film still strained.", "shortest_distance_across_A": "The shortest distance between an atom of the substrate and one of the film.", "interface_dipole_eV": "How far joining raises the film's levels against the substrate's, from where a common vacuum level puts them.", "standard_errors": "Rough allowances for tied endings, a field in a slab, charge in r²SCAN's bands or a semimetal's gap on the k-mesh. They aren't statistical, and leave out the method's own error."}, "search": ["the learned potential PET-MAD, with D3's dispersion, relaxed 32 placings of 2 pairs of endings, and has a work of separation of 1.58 J/m² for this one", "Bi₂MgO₆ ends, before relaxing and in one cell of its face, in Bi₂O₄, Mg₂O₄ at 1.5 Å, Bi₂O₄ at 3.0 Å", "Ta₂O₅ ends, before relaxing and in one cell of its face, in O₂, Ta₂ at 0.8 Å, O₂ at 1.2 Å, O₂ at 2.5 Å"], "other_endings": ["in the same DFT with Bi₂MgO₆ ending in MgO₂, Bi₂O₄ at 1.5 Å, Bi₂O₄ at 3.0 Å (the cut goes through a plane of Mg₂O₄, and leaves it partly filled, with MgO₂), which ranks 0.28 J/m² behind: valence offset +0.18 eV, conduction offset +3.80 eV, dipole +0.67 eV and work of separation 1.19 J/m², with a bare ionisation energy of 8.41 eV for Bi₂MgO₆ and Ta–O nearest across (its joined cell's furthest atom, of O, moved 0.71 Å; less sure, for a field in a slab)"], "bonding": "shortest distance across 2.09 Å (O–Bi, the film's atom first); contacts within 1.17 times their covalent radii and 0.7 Å of both atoms' shortest: O–Bi 3.8 per nm² at 2.09–2.23 Å, Ta–O 7.6 per nm² at 2.12–2.26 Å", "structure": {"cell_A": [[4.826, 0.0, 0.0], [0.0, 10.891, 0.0], [0.0, 0.0, 57.6]], "symbols": "O O Bi Bi O O O O Mg Mg O O O O Bi Bi O O O O Bi Bi O O O O Mg Mg O O O O Bi Bi O O O O Bi Bi O O O O Mg Mg O O O O Bi Bi O O O O Bi Bi O O O O Mg Mg O O O O Bi Bi O O O O Bi Bi O O O O Mg Mg O O O O Bi Bi O O O O Bi Bi O O O O Mg Mg O O O O Bi Bi O O O O Ta Ta O O O O O O Ta Ta O O O O Ta Ta O O O O O O Ta Ta O O O O Ta Ta O O O O O O Ta Ta O O O O Ta Ta O O O O O O Ta Ta O O O O Ta Ta O O O O O O Ta Ta O O O O Ta Ta O O O O O O Ta Ta O O", "substrate_atoms": 108, "positions_from_the_learned_potential_A": [[3.16, 6.82, 6.83], [4.08, 1.37, 6.82], [0.09, 3.08, 7.3], [2.32, 8.53, 7.3], [1.26, 10.11, 6.9], [1.14, 4.67, 6.9], [3.81, 9.28, 8.52], [3.43, 3.83, 8.52], [0.04, 0.15, 8.43], [2.37, 5.6, 8.43], [1.09, 1.93, 8.69], [1.32, 7.37, 8.68], [3.44, 0.86, 9.88], [3.8, 6.3, 9.88], [4.79, 8.16, 10.04], [2.45, 2.72, 10.04], [1.4, 4.55, 10.0], [1.02, 9.99, 10.0], [3.36, 8.83, 11.38], [3.88, 3.39, 11.38], [4.82, 5.26, 11.43], [2.42, 10.7, 11.43], [1.46, 1.68, 11.58], [0.95, 7.13, 11.58], [3.9, 0.48, 12.76], [3.34, 5.93, 12.76], [0.0, 2.34, 12.88], [2.41, 7.78, 12.88], [0.93, 4.19, 12.99], [1.49, 9.64, 12.99], [3.37, 2.98, 14.18], [3.87, 8.43, 14.18], [0.0, 10.31, 14.32], [2.41, 4.87, 14.32], [1.49, 6.75, 14.42], [0.93, 1.31, 14.42], [3.34, 0.06, 15.66], [3.9, 5.51, 15.66], [0.0, 7.39, 15.76], [2.41, 1.95, 15.76], [1.46, 3.83, 15.9], [0.95, 9.28, 15.9], [3.9, 2.62, 17.09], [3.34, 8.07, 17.09], [0.0, 4.48, 17.2], [2.41, 9.92, 17.2], [0.93, 6.33, 17.32], [1.49, 0.88, 17.32], [3.37, 5.12, 18.51], [3.87, 10.57, 18.51], [0.0, 1.56, 18.64], [2.41, 7.0, 18.64], [1.49, 8.89, 18.75], [0.93, 3.44, 18.75], [3.34, 2.2, 19.99], [3.9, 7.65, 19.99], [0.0, 9.53, 20.09], [2.41, 4.09, 20.09], [1.46, 5.97, 20.22], [0.95, 0.52, 20.22], [3.9, 4.76, 21.41], [3.34, 10.21, 21.41], [0.0, 6.61, 21.53], [2.41, 1.17, 21.53], [0.93, 8.47, 21.65], [1.49, 3.02, 21.65], [3.37, 7.26, 22.84], [3.87, 1.81, 22.84], [0.0, 3.7, 22.97], [2.41, 9.14, 22.97], [1.49, 0.14, 23.07], [0.93, 5.58, 23.07], [3.34, 4.34, 24.31], [3.9, 9.78, 24.31], [0.0, 0.78, 24.41], [2.41, 6.22, 24.41], [1.46, 8.11, 24.55], [0.95, 2.66, 24.55], [3.9, 6.9, 25.74], [3.34, 1.45, 25.74], [0.0, 8.75, 25.86], [2.41, 3.31, 25.86], [0.93, 10.61, 25.97], [1.49, 5.16, 25.97], [3.39, 9.41, 27.18], [3.85, 3.98, 27.17], [0.01, 5.84, 27.29], [2.42, 0.38, 27.29], [1.47, 2.25, 27.36], [0.97, 7.7, 27.33], [3.44, 6.56, 28.77], [3.8, 1.09, 28.75], [0.02, 2.91, 28.67], [2.38, 8.38, 28.7], [1.39, 10.23, 28.85], [1.02, 4.75, 28.82], [3.74, 9.17, 30.11], [3.51, 3.74, 30.06], [0.02, 0.02, 30.35], [2.37, 5.47, 30.26], [0.97, 1.83, 30.25], [1.24, 7.15, 30.05], [3.42, 0.81, 31.75], [3.24, 6.55, 31.82], [4.7, 7.89, 31.37], [2.52, 2.55, 31.4], [1.58, 4.3, 31.77], [1.12, 9.49, 31.78], [4.81, 5.97, 50.78], [4.45, 8.69, 50.78], [0.88, 7.48, 49.95], [3.56, 10.2, 49.96], [2.04, 9.04, 49.96], [2.4, 6.31, 49.96], [4.15, 10.1, 48.16], [0.29, 7.37, 48.16], [2.52, 8.2, 46.82], [1.92, 0.03, 46.82], [3.45, 9.73, 46.43], [0.99, 7.01, 46.43], [4.28, 6.06, 45.6], [0.16, 8.78, 45.6], [2.58, 9.84, 44.51], [1.87, 7.11, 44.51], [3.39, 6.18, 43.67], [1.05, 8.9, 43.67], [4.37, 7.68, 43.28], [0.08, 10.41, 43.28], [1.78, 8.52, 41.94], [2.67, 5.8, 41.94], [0.08, 6.64, 40.6], [4.36, 9.37, 40.61], [1.05, 8.15, 40.21], [3.39, 10.87, 40.21], [1.87, 9.94, 39.38], [2.58, 7.22, 39.38], [0.18, 8.26, 38.29], [4.28, 0.09, 38.29], [0.99, 10.0, 37.41], [3.46, 7.29, 37.46], [1.9, 6.13, 37.07], [2.55, 8.86, 37.08], [4.15, 6.89, 35.76], [0.39, 9.65, 35.68], [2.74, 10.47, 34.21], [1.97, 7.8, 34.15], [3.42, 6.6, 34.01], [1.13, 9.51, 33.88], [4.34, 8.36, 33.36], [0.29, 5.81, 33.36], [4.81, 0.53, 50.78], [4.45, 3.25, 50.78], [0.88, 2.04, 49.95], [3.56, 4.76, 49.96], [2.04, 3.59, 49.96], [2.4, 0.87, 49.96], [4.15, 4.65, 48.16], [0.29, 1.93, 48.16], [2.52, 2.75, 46.82], [1.92, 5.47, 46.82], [3.45, 4.29, 46.43], [0.99, 1.56, 46.43], [4.28, 0.62, 45.6], [0.16, 3.34, 45.6], [2.58, 4.39, 44.51], [1.87, 1.67, 44.51], [3.39, 0.73, 43.67], [1.05, 3.45, 43.67], [4.37, 2.24, 43.28], [0.08, 4.96, 43.28], [1.78, 3.08, 41.94], [2.67, 0.36, 41.94], [0.08, 1.2, 40.6], [4.36, 3.92, 40.61], [1.05, 2.71, 40.21], [3.39, 5.43, 40.21], [1.87, 4.5, 39.38], [2.58, 1.77, 39.38], [0.18, 2.81, 38.29], [4.28, 5.52, 38.29], [0.98, 4.56, 37.39], [3.44, 1.85, 37.47], [1.92, 0.68, 37.06], [2.55, 3.42, 37.11], [4.11, 1.59, 35.72], [0.41, 4.13, 35.65], [2.65, 4.94, 34.28], [2.03, 2.36, 33.55], [3.66, 1.21, 33.92], [0.92, 4.11, 33.76], [4.37, 2.96, 33.1], [0.41, 0.37, 33.47]], "relaxed_positions_A": [[3.16, 6.82, 6.83], [4.08, 1.37, 6.82], [0.09, 3.08, 7.3], [2.32, 8.53, 7.3], [1.26, 10.11, 6.9], [1.14, 4.67, 6.9], [3.81, 9.28, 8.52], [3.43, 3.83, 8.52], [0.04, 0.15, 8.43], [2.37, 5.6, 8.43], [1.09, 1.93, 8.69], [1.32, 7.37, 8.68], [3.44, 0.86, 9.88], [3.8, 6.3, 9.88], [4.79, 8.16, 10.04], [2.45, 2.72, 10.04], [1.4, 4.55, 10.0], [1.02, 9.99, 10.0], [3.36, 8.83, 11.38], [3.88, 3.39, 11.38], [4.82, 5.26, 11.43], [2.42, 10.7, 11.43], [1.46, 1.68, 11.58], [0.95, 7.13, 11.58], [3.9, 0.48, 12.76], [3.34, 5.93, 12.76], [0.0, 2.34, 12.88], [2.41, 7.78, 12.88], [0.93, 4.19, 12.99], [1.49, 9.64, 12.99], [3.37, 2.98, 14.18], [3.87, 8.43, 14.18], [0.0, 10.31, 14.32], [2.41, 4.87, 14.32], [1.49, 6.75, 14.42], [0.93, 1.31, 14.42], [3.34, 0.06, 15.66], [3.9, 5.51, 15.66], [0.0, 7.39, 15.76], [2.41, 1.95, 15.76], [1.46, 3.83, 15.9], [0.95, 9.28, 15.9], [3.9, 2.62, 17.09], [3.34, 8.07, 17.09], [0.0, 4.48, 17.2], [2.41, 9.92, 17.2], [0.93, 6.33, 17.32], [1.49, 0.88, 17.32], [3.37, 5.12, 18.51], [3.87, 10.57, 18.51], [0.0, 1.56, 18.64], [2.41, 7.0, 18.64], [1.49, 8.89, 18.75], [0.93, 3.44, 18.75], [3.34, 2.2, 19.99], [3.9, 7.65, 19.99], [0.0, 9.53, 20.09], [2.41, 4.09, 20.09], [1.46, 5.97, 20.22], [0.95, 0.52, 20.22], [3.9, 4.76, 21.41], [3.34, 10.21, 21.41], [0.0, 6.61, 21.53], [2.41, 1.17, 21.53], [0.93, 8.47, 21.65], [1.49, 3.02, 21.65], [3.37, 7.26, 22.84], [3.87, 1.81, 22.84], [0.0, 3.7, 22.97], [2.41, 9.14, 22.97], [1.49, 0.14, 23.07], [0.93, 5.58, 23.07], [3.34, 4.34, 24.31], [3.9, 9.78, 24.31], [0.0, 0.78, 24.41], [2.41, 6.22, 24.41], [1.46, 8.11, 24.55], [0.95, 2.66, 24.55], [3.9, 6.9, 25.74], [3.34, 1.45, 25.74], [0.0, 8.75, 25.86], [2.41, 3.31, 25.86], [0.93, 10.61, 25.97], [1.49, 5.16, 25.97], [3.38, 9.41, 27.18], [3.86, 3.98, 27.16], [0.01, 5.84, 27.3], [2.41, 0.38, 27.3], [1.46, 2.24, 27.36], [0.99, 7.7, 27.32], [3.43, 6.55, 28.74], [3.8, 1.08, 28.74], [0.01, 2.9, 28.68], [2.38, 8.38, 28.72], [1.39, 10.23, 28.86], [1.03, 4.74, 28.81], [3.76, 9.14, 30.11], [3.5, 3.73, 30.04], [0.01, 0.01, 30.37], [2.38, 5.46, 30.24], [0.95, 1.83, 30.25], [1.22, 7.13, 30.01], [3.38, 0.81, 31.73], [3.22, 6.57, 31.79], [4.73, 7.86, 31.39], [2.5, 2.56, 31.41], [1.59, 4.31, 31.76], [1.13, 9.47, 31.76], [4.81, 5.97, 50.76], [4.45, 8.69, 50.76], [0.88, 7.48, 49.94], [3.56, 10.2, 49.94], [2.04, 9.03, 49.95], [2.4, 6.31, 49.94], [4.15, 10.1, 48.14], [0.3, 7.37, 48.14], [2.52, 8.2, 46.8], [1.93, 0.03, 46.81], [3.46, 9.73, 46.41], [1.0, 7.01, 46.41], [4.28, 6.06, 45.58], [0.17, 8.78, 45.58], [2.58, 9.84, 44.49], [1.87, 7.11, 44.49], [3.4, 6.18, 43.66], [1.05, 8.9, 43.66], [4.37, 7.68, 43.27], [0.08, 10.41, 43.27], [1.78, 8.52, 41.93], [2.67, 5.8, 41.93], [0.08, 6.64, 40.59], [4.37, 9.37, 40.59], [1.05, 8.15, 40.2], [3.4, 10.87, 40.2], [1.87, 9.94, 39.37], [2.58, 7.22, 39.37], [0.18, 8.25, 38.27], [4.28, 0.08, 38.26], [0.99, 10.01, 37.41], [3.46, 7.3, 37.46], [1.92, 6.12, 37.05], [2.54, 8.85, 37.06], [4.17, 6.91, 35.75], [0.36, 9.66, 35.67], [2.71, 10.51, 34.23], [1.95, 7.81, 34.12], [3.42, 6.62, 34.02], [1.12, 9.53, 33.89], [4.32, 8.4, 33.37], [0.28, 5.83, 33.31], [4.81, 0.53, 50.76], [4.45, 3.25, 50.76], [0.88, 2.04, 49.94], [3.56, 4.76, 49.94], [2.04, 3.59, 49.95], [2.4, 0.87, 49.94], [4.15, 4.65, 48.14], [0.3, 1.93, 48.14], [2.52, 2.75, 46.8], [1.93, 5.47, 46.81], [3.46, 4.28, 46.41], [1.0, 1.56, 46.41], [4.28, 0.62, 45.58], [0.17, 3.34, 45.58], [2.58, 4.39, 44.49], [1.87, 1.67, 44.49], [3.4, 0.73, 43.66], [1.05, 3.45, 43.66], [4.37, 2.24, 43.27], [0.08, 4.96, 43.27], [1.78, 3.08, 41.93], [2.67, 0.36, 41.93], [0.08, 1.2, 40.59], [4.37, 3.92, 40.59], [1.05, 2.71, 40.2], [3.4, 5.43, 40.2], [1.87, 4.49, 39.37], [2.58, 1.77, 39.37], [0.18, 2.81, 38.27], [4.28, 5.52, 38.27], [0.98, 4.57, 37.39], [3.45, 1.86, 37.46], [1.93, 0.68, 37.04], [2.54, 3.41, 37.08], [4.15, 1.58, 35.72], [0.4, 4.16, 35.64], [2.63, 4.97, 34.28], [2.02, 2.37, 33.58], [3.67, 1.23, 33.93], [0.91, 4.12, 33.77], [4.36, 2.97, 33.08], [0.38, 0.37, 33.4]], "largest_force_eV_per_A": 0.077}, "notes_on_the_results": {"warnings": ["The slab of Ta₂O₅ carries a field, by which its levels are put 0.36 eV higher at the interface than in its middle. The values are less sure for that."]}, "run_times": ["structure search with the learned potential PET-MAD and D3 (192 atoms): 692 s on 16 vCPUs (AMD EPYC).", "r²SCAN+rVV10 potentials and edges of a bulk crystal in our DFT code, 2 runs (14 to 18 atoms): 6 to 9 s each on 16 vCPUs (AMD EPYC, Intel Xeon).", "HSE06 band edges of a bulk crystal in our DFT code, 2 runs (14 to 18 atoms): 10 to 12 s each on 16 vCPUs (AMD EPYC).", "r²SCAN+rVV10 relaxation of a slab in our DFT code, 5 runs (84 to 192 atoms): 96 to 741 s each on 16 vCPUs (Intel Xeon).", "r²SCAN+rVV10 single point of a slab in our DFT code, 5 runs (84 to 192 atoms): 39 to 460 s each on 16 vCPUs (Intel Xeon)."]}